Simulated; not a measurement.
{"material": "Pnma PtGe(001) on Pa-3 FeS₂(100)", "family": "metals on semiconductors and insulators", "design": {"substrate": "FeS2", "film": "PtGe", "fit": 1}, "method": "One abrupt interface between two stoichiometric slabs in vacuum, at 0 K, with the film strained to the substrate. Indices are on the axes of each space group's standard setting. Each crystal was relaxed beforehand in r²SCAN+rVV10 in VASP. The learned potential PET-MAD ranked its faces and endings, and with D3 chose the arrangement, and but for magnetic metals and some other magnets set the film's thinning and inner displacements and each slab's far face, which DFT holds as they are. r²SCAN+rVV10 in our DFT code (PAW, 480 eV, dipole correction) relaxed up to 6 Å on each side of the interface, and the same atoms of each slab alone, for up to three pairs of endings. The values are those of the pair with the highest work of separation less the cost of its two cuts, which is the potential's less what the bare slabs gain in DFT. Band edges are those of the unstrained bulk crystals in HSE06, plus any spin–orbit shift from r²SCAN in VASP, lined up by the atoms' potentials in each slab's middle, and followed to the interface along any field there.", "check_against_measurements": {"summary": "The barriers were compared with published measurements on 249 pairs, whatever face was measured and with a pair's two barriers related by its measured gap, and were 0.45 eV off for electrons and 0.53 for holes (root mean square), with the largest misses on wide gaps. Their differences between two substrates under one metal beat predicting none, though for electrons only narrowly without the gaps of over 5 eV, but those between two metals on one substrate didn't: they were 0.44 eV off against 0.38, though 70% of those measured at 0.2 eV or more had the right sign. The works were compared with those of 62 pairs, mostly from liquid drops on ceramics or glass and then raised by 28% (the median by which the solid metals' calculated surface energies exceed their liquids' measured surface tensions), and were 0.76 J/m² too high on average, most of all on nitrides, SiC and diamond, and their differences were worse than predicting none (1.04 against 0.54 J/m²). The dipole is unchecked. Where two metals' barriers were calculated to differ by 0.65 eV or more, the measured difference was typically a third of that, so a ranking of metals is the calculation's, and may not hold in real contacts. The 25 electron barriers that were calculated at 0.6 eV or less, with 1.5 eV or more for holes, were 0.5 eV too low on average. About a fifth of the library was added after this comparison: most of its magnets, ordered alloys and semimetals, every crystal of over 24 atoms, and those with Pr, Nd or a noble gas. Eleven electron barriers with those metals, seven of them Cr's, were then 0.77 eV off, or 0.43 without Cr on BN, which was 2.2 eV too low. Three more were stopped unfinished.", "properties": {"electron barrier": {"bar": "missed, with an error in a change of substrate of 0.63 eV, against a bar of 0.40 and 1.31 for predicting no change", "least_change_taken_as_resolved": "0.65 eV"}, "hole barrier": {"bar": "missed, with an error in a change of substrate of 0.80 eV, against a bar of 0.40 and 1.71 for predicting no change", "least_change_taken_as_resolved": "0.8 eV"}}, "failed": {"a barrier's change between two metals on one substrate": "an error of 0.44 eV, against a bar of 0.40 and 0.38 for predicting no change", "work of separation": "an error in a change of 1.04 J/m², against a bar of 0.45 and 0.54 for predicting no change"}}, "known_limit": "Against measurements of liquid metals on crystals with a gap, this method's works of separation did worse than predicting no change. They are those of ideal, clean faces, and can be many times the measured ones, above all on diamond, SiC and nitrides.", "warnings": ["Nothing tests how far the two crystals would react in time, or whether this interface could be grown. Other faces, endings or oxygen contents can give very different values."], "caution": "Some of these results are doubtful; see the notes after them.", "substrate": {"formula": "FeS2", "space_group": "Pa-3", "lattice_lengths_A": [5.389, 5.389, 5.389], "face": "(100)", "cells_in_the_ending": 1, "outer_planes_before_relaxing": "S₂, Fe₂ at 0.6 Å, S₂ at 1.2 Å, S₂ at 2.7 Å", "on_the_relaxed_bare_face": "each element's outermost atom lies at a depth of 0.0 Å for S and 0.7 Å for Fe", "hse06_gap_eV": 2.24, "r2scan_rvv10_gap_without_spin_orbit_coupling_eV": 0.92, "spin_orbit_coupling_included": false, "bare_ionisation_energy_eV": 6.45, "bare_electron_affinity_eV": 4.21}, "film": {"formula": "PtGe", "space_group": "Pnma", "lattice_lengths_A": [5.757, 3.713, 6.092], "face": "(001)", "cells_in_the_ending": 1, "outer_planes_before_relaxing": "Ge, Pt at 0.6 Å, Pt at 1.3 Å, Ge at 2.0 Å", "on_the_relaxed_bare_face": "each element's outermost atom lies at a depth of 0.0 Å for Ge and 1.0 Å for Pt", "note": "The lattice lengths are the unstrained crystal's, and the bare levels the strained film's.", "bare_work_function_eV": 4.76}, "fit": "4 cells of PtGe(001) on 3 of FeS₂(100), with [010] along [011], in 87.1 Å² and 226 atoms; the film is strained by +2.6% and −0.7% in the plane and −1.0% along its normal", "values": {"electron_barrier_eV": 0.66, "hole_barrier_eV": 1.58, "work_of_separation_J_per_m2": 1.35, "shortest_distance_across_A": 2.29, "interface_dipole_eV": -0.1}, "standard_errors": {}, "definitions": {"electron_barrier_eV": "The substrate's conduction edge less the Fermi level.", "hole_barrier_eV": "The Fermi level less the substrate's valence edge.", "work_of_separation_J_per_m2": "The energy to part the interface into two relaxed slabs, with the film still strained.", "shortest_distance_across_A": "The shortest distance between an atom of the substrate and one of the film.", "interface_dipole_eV": "How far joining raises the film's levels against the substrate's, from where a common vacuum level puts them."}, "search": ["the learned potential PET-MAD, with D3's dispersion, relaxed 32 placings, and has a work of separation of 1.30 J/m² for this one", "FeS₂ ends, before relaxing and in one cell of its face, in S₂, Fe₂ at 0.6 Å, S₂ at 1.2 Å, S₂ at 2.7 Å", "PtGe ends, before relaxing and in one cell of its face, in Ge, Pt at 0.6 Å, Pt at 1.3 Å, Ge at 2.0 Å"], "other_endings": [], "bonding": "shortest distance across 2.29 Å (Ge–Fe, the film's atom first); contacts within 1.17 times their covalent radii and 0.7 Å of both atoms' shortest: Ge–Fe 4.6 per nm² at 2.29–2.43 Å, Pt–S 4.6 per nm² at 2.37–2.80 Å", "structure": {"cell_A": [[5.389, 5.389, 0.0], [-10.778, 5.389, 0.0], [0.0, 0.0, 50.4]], "symbols": "S S Fe Fe S S S S Fe Fe S S S S Fe Fe S S S S Fe Fe S S S S Fe Fe S S S S Fe Fe S S S S Fe Fe S S S S Fe Fe S S S S Fe Fe S S S S Fe Fe S S S S Fe Fe S S S S Fe Fe S S S S Fe Fe S S S S Fe Fe S S S S Fe Fe S S S S Fe Fe S S S S Fe Fe S S S S Fe Fe S S S S Fe Fe S S S S Fe Fe S S S S Fe Fe S S S S Fe Fe S S S S Fe Fe S S S S Fe Fe S S S S Fe Fe S S S S Fe Fe S S S S Fe Fe S S Ge Pt Pt Ge Ge Pt Pt Ge Ge Pt Pt Ge Ge Pt Pt Ge Ge Pt Pt Ge Ge Pt Pt Ge Ge Pt Pt Ge Ge Pt Pt Ge Ge Pt Pt Ge Ge Pt Pt Ge Ge Pt Pt Ge Ge Pt Pt Ge Ge Pt Pt Ge Ge Pt Pt Ge Ge Pt Pt Ge Ge Pt Pt Ge", "substrate_atoms": 162, "positions_from_the_learned_potential_A": [[-7.44, 4.75, 7.54], [-0.65, 7.45, 7.54], [-5.44, 5.45, 8.26], [-2.64, 8.15, 8.26], [-3.33, 6.05, 8.67], [-4.76, 8.75, 8.67], [-2.07, 8.71, 10.21], [-0.62, 6.02, 10.21], [-5.39, 8.08, 10.82], [-2.68, 5.38, 10.82], [-3.32, 7.45, 11.43], [-4.76, 10.15, 11.43], [-7.46, 4.77, 12.88], [-0.62, 7.46, 12.88], [-5.39, 5.39, 13.5], [-2.69, 8.08, 13.5], [-3.31, 6.01, 14.12], [-4.77, 8.7, 14.12], [-2.08, 8.7, 15.57], [-0.62, 6.01, 15.57], [-5.39, 8.08, 16.19], [-2.69, 5.39, 16.19], [-3.31, 7.46, 16.81], [-4.77, 10.16, 16.81], [-7.46, 4.77, 18.27], [-0.62, 7.46, 18.27], [-5.39, 5.39, 18.89], [-2.69, 8.08, 18.89], [-3.31, 6.01, 19.51], [-4.77, 8.7, 19.51], [-2.08, 8.7, 20.96], [-0.62, 6.01, 20.96], [-5.39, 8.08, 21.58], [-2.69, 5.39, 21.58], [-3.31, 7.46, 22.2], [-4.77, 10.16, 22.2], [-7.46, 4.77, 23.66], [-0.62, 7.46, 23.66], [-5.39, 5.39, 24.28], [-2.69, 8.08, 24.28], [-3.31, 6.01, 24.9], [-4.77, 8.7, 24.9], [-2.06, 8.71, 26.31], [-0.61, 5.99, 26.37], [-5.4, 8.09, 26.93], [-2.69, 5.39, 26.98], [-3.32, 7.47, 27.54], [-4.78, 10.17, 27.53], [-7.45, 4.75, 28.99], [-0.63, 7.39, 29.05], [-5.37, 5.36, 29.5], [-2.75, 8.04, 29.53], [-3.43, 6.09, 30.22], [-4.73, 8.74, 30.2], [3.34, 4.75, 7.54], [-6.04, 7.45, 7.54], [-0.05, 0.07, 8.26], [2.74, 2.76, 8.26], [-8.71, 6.05, 8.67], [0.63, 3.36, 8.67], [3.32, 3.32, 10.21], [-6.01, 6.02, 10.21], [-0.01, 2.69, 10.82], [-8.07, 5.38, 10.82], [-8.71, 7.45, 11.43], [0.63, 4.76, 11.43], [3.31, 4.77, 12.88], [-6.01, 7.46, 12.88], [0.0, 0.0, 13.5], [2.69, 2.69, 13.5], [-8.7, 6.01, 14.12], [0.62, 3.31, 14.12], [3.31, 3.31, 15.57], [-6.01, 6.01, 15.57], [-0.0, 2.69, 16.19], [-8.08, 5.39, 16.19], [-8.7, 7.46, 16.81], [0.62, 4.77, 16.81], [3.31, 4.77, 18.27], [-6.01, 7.46, 18.27], [0.0, 0.0, 18.89], [2.69, 2.69, 18.89], [-8.7, 6.01, 19.51], [0.62, 3.31, 19.51], [3.31, 3.31, 20.96], [-6.01, 6.01, 20.96], [-0.0, 2.69, 21.58], [-8.08, 5.39, 21.58], [-8.7, 7.46, 22.2], [0.62, 4.77, 22.2], [3.31, 4.77, 23.66], [-6.01, 7.46, 23.66], [0.0, 0.0, 24.28], [2.69, 2.69, 24.28], [-8.7, 6.01, 24.9], [0.62, 3.31, 24.9], [3.31, 3.33, 26.34], [-6.02, 6.02, 26.31], [-0.0, 2.7, 26.99], [-8.09, 5.39, 26.91], [2.06, 2.08, 27.55], [0.63, 4.76, 27.63], [3.34, 4.75, 29.11], [-6.06, 7.46, 29.05], [-10.7, 5.36, 29.59], [-8.09, 8.04, 29.59], [-8.7, 6.02, 30.1], [0.67, 3.33, 30.36], [-2.05, 4.75, 7.54], [-0.65, 2.06, 7.54], [-0.05, 5.45, 8.26], [-2.64, 2.76, 8.26], [2.06, 6.05, 8.67], [-4.76, 3.36, 8.67], [-2.07, 3.32, 10.21], [-0.62, 0.63, 10.21], [-0.01, 8.08, 10.82], [2.7, 5.38, 10.82], [-3.32, 2.06, 11.43], [-4.76, 4.76, 11.43], [-2.08, 4.77, 12.88], [-0.62, 2.08, 12.88], [-0.0, 5.39, 13.5], [-2.69, 2.69, 13.5], [2.08, 6.01, 14.12], [-4.77, 3.31, 14.12], [-2.08, 3.31, 15.57], [-0.62, 0.62, 15.57], [-5.39, 2.69, 16.19], [2.69, 5.39, 16.19], [-3.31, 2.08, 16.81], [-4.77, 4.77, 16.81], [-2.08, 4.77, 18.27], [-0.62, 2.08, 18.27], [-0.0, 5.39, 18.89], [-2.69, 2.69, 18.89], [2.08, 6.01, 19.51], [-4.77, 3.31, 19.51], [-2.08, 3.31, 20.96], [-0.62, 0.62, 20.96], [-5.39, 2.69, 21.58], [2.69, 5.39, 21.58], [-3.31, 2.08, 22.2], [-4.77, 4.77, 22.2], [-2.08, 4.77, 23.66], [-0.62, 2.08, 23.66], [-0.0, 5.39, 24.28], [-2.69, 2.69, 24.28], [2.08, 6.01, 24.9], [-4.77, 3.31, 24.9], [-2.08, 3.32, 26.38], [-0.64, 0.64, 26.35], [0.01, 8.07, 26.96], [2.69, 5.39, 26.98], [-3.31, 2.07, 27.62], [-4.76, 4.76, 27.55], [-2.03, 4.72, 29.2], [-0.66, 2.05, 29.19], [0.04, 5.39, 29.74], [-2.75, 2.69, 29.73], [2.12, 6.0, 30.38], [-4.87, 3.41, 30.23], [2.09, 6.3, 42.86], [-4.84, 5.14, 42.11], [-2.77, 3.08, 41.69], [-5.32, 2.93, 41.09], [-1.55, 1.84, 39.86], [1.29, 7.1, 39.26], [3.3, 5.06, 38.62], [-3.53, 3.83, 38.0], [2.07, 6.37, 36.89], [-4.84, 5.05, 36.24], [-2.72, 3.13, 35.7], [-5.49, 3.04, 34.92], [-1.47, 1.83, 33.94], [1.35, 7.15, 33.46], [3.16, 5.12, 32.71], [-2.84, 3.37, 31.98], [-4.65, 7.64, 42.86], [-0.8, 1.1, 42.11], [-4.12, 9.82, 41.69], [4.11, 4.28, 41.09], [-2.9, 8.58, 39.86], [-5.45, 8.45, 39.26], [-3.44, 6.41, 38.62], [-10.26, 5.18, 38.0], [-4.69, 7.67, 36.83], [-0.74, 1.01, 36.25], [-4.08, 9.81, 35.55], [4.07, 4.28, 34.93], [-2.92, 8.53, 33.62], [-5.42, 8.54, 33.16], [-3.3, 6.12, 32.58], [-10.6, 5.49, 31.98], [-0.6, 3.6, 42.86], [-2.14, 7.84, 42.11], [-0.08, 5.78, 41.69], [-2.63, 5.63, 41.09], [1.15, 4.53, 39.86], [-1.4, 4.41, 39.26], [0.61, 2.37, 38.62], [-0.83, 6.52, 38.0], [-0.61, 3.68, 36.89], [-2.16, 7.79, 36.23], [-0.07, 5.87, 35.71], [-2.78, 5.72, 34.96], [1.17, 4.58, 33.99], [-1.27, 4.41, 33.52], [0.67, 2.49, 32.72], [-0.56, 6.23, 31.95], [-7.34, 4.95, 42.86], [1.9, 3.8, 42.11], [-6.82, 7.12, 41.69], [1.41, 1.58, 41.09], [-5.59, 5.88, 39.86], [-8.14, 5.75, 39.26], [-6.13, 3.72, 38.62], [-7.57, 7.87, 38.0], [-7.37, 5.0, 36.84], [1.96, 3.72, 36.28], [-6.74, 7.08, 35.5], [1.42, 1.61, 34.95], [-5.66, 5.87, 33.48], [-8.2, 5.77, 33.14], [-6.15, 3.42, 32.51], [-7.59, 8.04, 31.92]], "relaxed_positions_A": [[-7.44, 4.75, 7.54], [-0.65, 7.45, 7.54], [-5.44, 5.45, 8.26], [-2.64, 8.15, 8.26], [-3.33, 6.05, 8.67], [-4.76, 8.75, 8.67], [-2.07, 8.71, 10.21], [-0.62, 6.02, 10.21], [-5.39, 8.08, 10.82], [-2.68, 5.38, 10.82], [-3.32, 7.45, 11.43], [-4.76, 10.15, 11.43], [-7.46, 4.77, 12.88], [-0.62, 7.46, 12.88], [-5.39, 5.39, 13.5], [-2.69, 8.08, 13.5], [-3.31, 6.01, 14.12], [-4.77, 8.7, 14.12], [-2.08, 8.7, 15.57], [-0.62, 6.01, 15.57], [-5.39, 8.08, 16.19], [-2.69, 5.39, 16.19], [-3.31, 7.46, 16.81], [-4.77, 10.16, 16.81], [-7.46, 4.77, 18.27], [-0.62, 7.46, 18.27], [-5.39, 5.39, 18.89], [-2.69, 8.08, 18.89], [-3.31, 6.01, 19.51], [-4.77, 8.7, 19.51], [-2.08, 8.7, 20.96], [-0.62, 6.01, 20.96], [-5.39, 8.08, 21.58], [-2.69, 5.39, 21.58], [-3.31, 7.46, 22.2], [-4.77, 10.16, 22.2], [-7.46, 4.77, 23.66], [-0.62, 7.46, 23.66], [-5.39, 5.39, 24.28], [-2.69, 8.08, 24.28], [-3.31, 6.01, 24.9], [-4.77, 8.7, 24.9], [-2.07, 8.7, 26.33], [-0.62, 6.0, 26.37], [-5.39, 8.08, 26.95], [-2.7, 5.39, 27.0], [-3.33, 7.46, 27.56], [-4.77, 10.16, 27.54], [-7.44, 4.72, 29.0], [-0.65, 7.42, 29.04], [-5.39, 5.36, 29.54], [-2.73, 8.04, 29.56], [-3.45, 6.12, 30.23], [-4.71, 8.76, 30.19], [3.34, 4.75, 7.54], [-6.04, 7.45, 7.54], [-0.05, 0.07, 8.26], [2.74, 2.76, 8.26], [-8.71, 6.05, 8.67], [0.63, 3.36, 8.67], [3.32, 3.32, 10.21], [-6.01, 6.02, 10.21], [-0.01, 2.69, 10.82], [-8.07, 5.38, 10.82], [-8.71, 7.45, 11.43], [0.63, 4.76, 11.43], [3.31, 4.77, 12.88], [-6.01, 7.46, 12.88], [0.0, 0.0, 13.5], [2.69, 2.69, 13.5], [-8.7, 6.01, 14.12], [0.62, 3.31, 14.12], [3.31, 3.31, 15.57], [-6.01, 6.01, 15.57], [0.0, 2.69, 16.19], [-8.08, 5.39, 16.19], [-8.7, 7.46, 16.81], [0.62, 4.77, 16.81], [3.31, 4.77, 18.27], [-6.01, 7.46, 18.27], [0.0, 0.0, 18.89], [2.69, 2.69, 18.89], [-8.7, 6.01, 19.51], [0.62, 3.31, 19.51], [3.31, 3.31, 20.96], [-6.01, 6.01, 20.96], [0.0, 2.69, 21.58], [-8.08, 5.39, 21.58], [-8.7, 7.46, 22.2], [0.62, 4.77, 22.2], [3.31, 4.77, 23.66], [-6.01, 7.46, 23.66], [0.0, 0.0, 24.28], [2.69, 2.69, 24.28], [-8.7, 6.01, 24.9], [0.62, 3.31, 24.9], [3.31, 3.32, 26.34], [-6.02, 6.02, 26.33], [-0.0, 2.7, 26.99], [-8.08, 5.38, 26.93], [2.06, 2.08, 27.56], [0.63, 4.76, 27.63], [3.35, 4.75, 29.1], [-6.03, 7.45, 29.06], [-10.71, 5.36, 29.58], [-8.07, 8.04, 29.61], [-8.67, 6.0, 30.13], [0.66, 3.33, 30.34], [-2.05, 4.75, 7.54], [-0.65, 2.06, 7.54], [-0.05, 5.45, 8.26], [-2.64, 2.76, 8.26], [2.06, 6.05, 8.67], [-4.76, 3.36, 8.67], [-2.07, 3.32, 10.21], [-0.62, 0.63, 10.21], [-0.01, 8.08, 10.82], [2.7, 5.38, 10.82], [-3.32, 2.06, 11.43], [-4.76, 4.76, 11.43], [-2.08, 4.77, 12.88], [-0.62, 2.08, 12.88], [0.0, 5.39, 13.5], [-2.69, 2.69, 13.5], [2.08, 6.01, 14.12], [-4.77, 3.31, 14.12], [-2.08, 3.31, 15.57], [-0.62, 0.62, 15.57], [-5.39, 2.69, 16.19], [2.69, 5.39, 16.19], [-3.31, 2.08, 16.81], [-4.77, 4.77, 16.81], [-2.08, 4.77, 18.27], [-0.62, 2.08, 18.27], [0.0, 5.39, 18.89], [-2.69, 2.69, 18.89], [2.08, 6.01, 19.51], [-4.77, 3.31, 19.51], [-2.08, 3.31, 20.96], [-0.62, 0.62, 20.96], [-5.39, 2.69, 21.58], [2.69, 5.39, 21.58], [-3.31, 2.08, 22.2], [-4.77, 4.77, 22.2], [-2.08, 4.77, 23.66], [-0.62, 2.08, 23.66], [0.0, 5.39, 24.28], [-2.69, 2.69, 24.28], [2.08, 6.01, 24.9], [-4.77, 3.31, 24.9], [-2.08, 3.32, 26.38], [-0.63, 0.63, 26.34], [-0.0, 8.07, 26.97], [2.7, 5.39, 26.98], [-3.32, 2.06, 27.61], [-4.76, 4.77, 27.57], [-2.06, 4.75, 29.18], [-0.64, 2.06, 29.16], [0.02, 5.4, 29.73], [-2.76, 2.69, 29.73], [2.11, 5.99, 30.35], [-4.87, 3.42, 30.24], [2.15, 6.34, 42.88], [-4.78, 5.18, 42.13], [-2.72, 3.12, 41.7], [-5.26, 2.97, 41.1], [-1.49, 1.88, 39.88], [1.35, 7.14, 39.28], [3.36, 5.1, 38.64], [-3.47, 3.87, 38.01], [2.09, 6.39, 36.91], [-4.72, 5.11, 36.25], [-2.7, 3.12, 35.71], [-5.43, 3.13, 34.89], [-1.44, 1.82, 33.98], [1.38, 7.15, 33.48], [3.2, 5.1, 32.77], [-2.67, 3.2, 31.95], [-4.59, 7.68, 42.88], [-0.74, 1.14, 42.13], [-4.06, 9.86, 41.7], [4.17, 4.32, 41.1], [-2.84, 8.62, 39.88], [-5.39, 8.49, 39.28], [-3.38, 6.45, 38.64], [-10.2, 5.22, 38.01], [-4.62, 7.7, 36.84], [-0.66, 1.04, 36.28], [-4.01, 9.81, 35.54], [4.13, 4.3, 34.99], [-2.89, 8.74, 33.51], [-5.44, 8.59, 33.16], [-3.19, 6.45, 32.56], [-10.63, 5.56, 31.94], [-0.55, 3.64, 42.88], [-2.09, 7.88, 42.13], [-0.02, 5.82, 41.7], [-2.57, 5.67, 41.1], [1.2, 4.58, 39.88], [-1.35, 4.45, 39.28], [0.66, 2.41, 38.64], [-0.77, 6.57, 38.01], [-0.59, 3.7, 36.91], [-2.03, 7.85, 36.3], [-0.04, 5.85, 35.71], [-2.73, 5.87, 34.94], [1.14, 4.62, 33.96], [-1.34, 4.45, 33.52], [0.64, 2.54, 32.73], [-0.57, 6.25, 31.93], [-7.28, 4.99, 42.88], [1.95, 3.84, 42.13], [-6.76, 7.16, 41.7], [1.47, 1.62, 41.1], [-5.53, 5.92, 39.88], [-8.08, 5.79, 39.28], [-6.07, 3.76, 38.64], [-7.51, 7.91, 38.01], [-7.31, 5.03, 36.85], [2.02, 3.75, 36.3], [-6.68, 7.07, 35.5], [1.45, 1.67, 34.98], [-5.59, 5.91, 33.39], [-8.18, 5.9, 33.16], [-6.05, 3.47, 32.45], [-7.58, 8.08, 31.9]], "largest_force_eV_per_A": 0.03}, "notes_on_the_results": {"warnings": ["The crystals have begun to react or mix, and the values include that. These atoms have lost at least half of their shortest bonds to their own crystal, and are bonded to the other: 1 Ge of PtGe (from Pt to Fe)."]}, "run_times": ["structure search with the learned potential PET-MAD and D3 (226 atoms): 399 s on 16 vCPUs (AMD EPYC).", "r²SCAN+rVV10 potentials and edges of a bulk crystal in our DFT code (12 atoms): 13 s on 16 vCPUs (AMD EPYC).", "HSE06 band edges of a bulk crystal in our DFT code (12 atoms): 9 s on 16 vCPUs (AMD EPYC).", "r²SCAN+rVV10 relaxation of a slab in our DFT code, 3 runs (64 to 226 atoms): 263 to 1,662 s each on 16 vCPUs (AMD EPYC, Intel Xeon).", "r²SCAN+rVV10 single point of a slab in our DFT code (226 atoms): 1,080 s on 60 vCPUs (Intel Xeon).", "r²SCAN+rVV10 single point of a slab in our DFT code, 2 runs (64 to 162 atoms): 192 to 311 s each on 16 vCPUs (AMD EPYC, Intel Xeon)."]}